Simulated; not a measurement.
{"material": "Fm-3m PbSe(100) on P6₃/mmc GaS(0001)", "family": "junctions of semiconductors and insulators", "design": {"substrate": "GaS", "film": "PbSe", "fit": 1}, "method": "One abrupt interface between two stoichiometric slabs in vacuum, at 0 K, with the film strained to the substrate. Indices are on the axes of each space group's standard setting. Each crystal was relaxed beforehand in r²SCAN+rVV10 in VASP. The learned potential PET-MAD ranked its faces and endings, and with D3 chose the arrangement, and but for magnetic metals and some other magnets set the film's thinning and inner displacements and each slab's far face, which DFT holds as they are. r²SCAN+rVV10 in our DFT code (PAW, 480 eV, dipole correction) relaxed up to 6 Å on each side of the interface, and the same atoms of each slab alone, for up to three pairs of endings. The values are those of the pair with the highest work of separation less the cost of its two cuts, which is the potential's less what the bare slabs gain in DFT. Band edges are those of the unstrained bulk crystals in HSE06, plus any spin–orbit shift, lined up by the atoms' potentials in each slab's middle, and followed to the interface along any field there. The spin–orbit shifts of PbSe are HSE06's own, on that build. They're how far the whole zone's edges move, against the mean potential, when the coupling is turned on. The spin–orbit shifts of GaS are from r²SCAN in VASP.", "check_against_measurements": {"summary": "The valence offsets were compared with published measurements on 103 pairs, whatever face was measured, and the conduction offsets on 40, many of them derived from measured gaps. They were 0.91 and 0.93 eV off (root mean square). Half of the valence offsets were within 0.38 eV, but 19 missed by over 1 eV, and the worst by 3.9 eV. Sorted afterwards, those with a face that is said to be made neutral by a partly filled plane, or with a warning of a field, did no better than predicting no change, and those with a gap of over 6 eV were about 1.2 eV off. The work and the dipole are unchecked. About a fifth of the library was added after this comparison: most of its magnets, ordered alloys and semimetals, every crystal of over 24 atoms, and those with Pr, Nd or a noble gas.", "properties": {"valence offset": {"bar": "missed, with a mean error in a change of 0.92 eV, against a bar of 0.35 and 1.76 for predicting no change", "least_change_taken_as_resolved": "0.95 eV"}, "conduction offset": {"bar": "missed, with a mean error in a change of 0.70 eV, against a bar of 0.35 and 1.42 for predicting no change", "least_change_taken_as_resolved": "0.95 eV"}}}, "known_limit": "Our DFT code often warns that a k-mesh, which is shifted off Γ, lacks the crystal's symmetry. For 107 bulk crystals with that warning, the HSE06 gaps were within 0.1 eV of VASP's. Its effect on the slabs is untested.", "warnings": ["Nothing tests how far the two crystals would react in time, or whether this interface could be grown. Other faces, endings or oxygen contents can give very different values."], "caution": "Some of these results are doubtful; see the notes after them.", "substrate": {"formula": "GaS", "space_group": "P6_3/mmc", "lattice_lengths_A": [3.578, 3.578, 15.471], "face": "(0001)", "cells_in_the_ending": 1, "outer_planes_before_relaxing": "S, Ga at 1.1 Å", "on_the_relaxed_bare_face": "each element's outermost atom lies at a depth of 0.0 Å for S and 1.1 Å for Ga", "hse06_gap_eV": 2.28, "r2scan_rvv10_gap_without_spin_orbit_coupling_eV": 1.82, "spin_orbit_coupling_included": true, "bare_ionisation_energy_eV": 6.06, "bare_electron_affinity_eV": 3.79}, "film": {"formula": "PbSe", "space_group": "Fm-3m", "lattice_lengths_A": [6.145, 6.145, 6.145], "face": "(100)", "cells_in_the_ending": 1, "outer_planes_before_relaxing": "PbSe, PbSe at 3.1 Å", "on_the_relaxed_bare_face": "each element's outermost atom lies at a depth of 0.0 Å for Se and 0.1 Å for Pb", "note": "The lattice lengths are the unstrained crystal's, and the bare levels the strained film's.", "hse06_gap_eV": 0.15, "r2scan_rvv10_gap_without_spin_orbit_coupling_eV": 0.57, "spin_orbit_coupling_included": true, "bare_ionisation_energy_eV": 4.48, "bare_electron_affinity_eV": 4.33}, "fit": "3 cells of PbSe(100) on 5 of GaS(0001), with [001] along [1-100], in 55.4 Å² and 108 atoms; the film is strained by +0.9% and −2.9% in the plane and +0.5% along its normal", "values": {"valence_offset_eV": 1.65, "conduction_offset_eV": -0.47, "work_of_separation_J_per_m2": 0.32, "shortest_distance_across_A": 3.56, "interface_dipole_eV": 0.07, "alignment": "straddling (type I), with the lower conduction edge in PbSe and the higher valence edge in PbSe"}, "standard_errors": {}, "definitions": {"valence_offset_eV": "The film's valence edge less the substrate's.", "conduction_offset_eV": "The film's conduction edge less the substrate's.", "work_of_separation_J_per_m2": "The energy to part the interface into two relaxed slabs, with the film still strained.", "shortest_distance_across_A": "The shortest distance between an atom of the substrate and one of the film.", "interface_dipole_eV": "How far joining raises the film's levels against the substrate's, from where a common vacuum level puts them."}, "search": ["the learned potential PET-MAD, with D3's dispersion, relaxed 32 placings, and has a work of separation of 0.38 J/m² for this one", "GaS ends, before relaxing and in one cell of its face, in S, Ga at 1.1 Å", "PbSe ends, before relaxing and in one cell of its face, in PbSe, PbSe at 3.1 Å"], "other_endings": [], "bonding": "shortest distance across 3.56 Å (Pb–S, the film's atom first); contacts within 1.17 times their covalent radii and 0.7 Å of both atoms' shortest: none", "structure": {"cell_A": [[0.0, 6.198, 0.0], [-8.946, -3.099, 0.0], [0.0, 0.0, 60.48]], "symbols": "S Ga Ga S S Ga Ga S S Ga Ga S S Ga Ga S S Ga Ga S S Ga Ga S S Ga Ga S S Ga Ga S S Ga Ga S S Ga Ga S S Ga Ga S S Ga Ga S S Ga Ga S S Ga Ga S S Ga Ga S Pb Se Pb Se Pb Se Pb Se Pb Se Pb Se Pb Se Pb Se Pb Se Pb Se Pb Se Pb Se Pb Se Pb Se Pb Se Pb Se Pb Se Pb Se Pb Se Pb Se Pb Se Pb Se Pb Se Pb Se", "substrate_atoms": 60, "positions_from_the_learned_potential_A": [[-7.16, 2.07, 7.8], [-5.37, 1.04, 8.88], [-5.37, 1.03, 11.32], [-7.16, 2.07, 12.4], [-5.37, 1.03, 15.55], [-7.16, 2.07, 16.62], [-7.16, 2.07, 19.06], [-5.37, 1.03, 20.14], [-7.16, 2.07, 23.29], [-5.37, 1.03, 24.36], [-5.36, 1.03, 26.81], [-7.16, 2.05, 27.9], [-3.58, 2.07, 7.8], [-1.79, 1.04, 8.88], [-1.79, 1.03, 11.32], [-3.58, 2.07, 12.4], [-1.79, 1.03, 15.55], [-3.58, 2.07, 16.62], [-3.58, 2.07, 19.06], [-1.79, 1.03, 20.14], [-3.58, 2.07, 23.29], [-1.79, 1.03, 24.35], [-1.79, 1.04, 26.79], [-3.57, 2.09, 27.88], [-5.37, -1.03, 7.8], [-3.58, 4.13, 8.88], [-3.58, 4.13, 11.32], [-5.37, -1.03, 12.4], [-3.58, 4.13, 15.55], [-5.37, -1.03, 16.62], [-5.37, -1.03, 19.06], [-3.58, 4.13, 20.14], [-5.37, -1.03, 23.29], [-3.58, 4.13, 24.35], [-3.57, 4.14, 26.79], [-5.37, -1.04, 27.9], [-8.95, -1.03, 7.8], [-7.16, -2.06, 8.88], [-7.15, -2.07, 11.32], [-8.95, -1.03, 12.4], [-7.16, -2.07, 15.55], [-8.95, -1.03, 16.62], [-8.95, -1.03, 19.06], [-7.16, -2.07, 20.14], [-8.95, -1.03, 23.29], [-7.16, -2.07, 24.36], [-7.15, -2.07, 26.81], [-8.94, -1.04, 27.9], [-1.79, 5.17, 7.8], [-0.0, 4.13, 8.88], [-8.94, 1.03, 11.32], [-1.79, 5.16, 12.4], [0.0, 4.13, 15.55], [-1.79, 5.16, 16.62], [-1.79, 5.16, 19.06], [0.0, 4.13, 20.14], [-1.79, 5.16, 23.29], [-8.95, 1.03, 24.36], [-0.01, 4.12, 26.81], [-1.79, 5.18, 27.89], [-1.24, 3.84, 52.65], [-1.24, 0.73, 52.68], [-1.24, 0.73, 49.78], [-1.24, 3.82, 49.76], [-1.25, 3.84, 46.56], [-1.25, 0.74, 46.56], [-1.25, 0.74, 43.47], [-1.25, 3.84, 43.47], [-1.25, 3.84, 40.39], [-1.25, 0.74, 40.39], [-1.25, 0.74, 37.3], [-1.25, 3.84, 37.3], [-1.24, 3.8, 34.09], [-1.24, 0.69, 34.1], [-1.24, 0.79, 31.15], [-1.23, 3.75, 31.22], [-7.21, -2.36, 52.65], [-7.2, 0.73, 52.68], [-7.21, 0.73, 49.78], [-7.2, -2.38, 49.76], [-7.21, -2.36, 46.56], [-7.21, 0.74, 46.56], [-7.21, 0.74, 43.47], [-7.21, -2.36, 43.47], [-7.21, -2.36, 40.39], [-7.21, 0.74, 40.39], [-7.21, 0.74, 37.3], [-7.21, -2.36, 37.3], [-7.2, -2.38, 34.1], [-7.2, 0.7, 34.1], [-7.2, 0.8, 31.14], [-7.2, -2.42, 31.23], [-4.23, 0.74, 52.65], [-4.22, 3.83, 52.68], [-4.22, 3.83, 49.78], [-4.22, 0.72, 49.76], [-4.23, 0.74, 46.56], [-4.23, 3.84, 46.56], [-4.23, 3.84, 43.47], [-4.23, 0.74, 43.47], [-4.23, 0.74, 40.39], [-4.23, 3.84, 40.39], [-4.23, 3.84, 37.3], [-4.23, 0.74, 37.3], [-4.22, 0.7, 34.09], [-4.22, 3.79, 34.1], [-4.22, 3.9, 31.15], [-4.22, 0.66, 31.23]], "relaxed_positions_A": [[-7.16, 2.07, 7.8], [-5.37, 1.04, 8.88], [-5.37, 1.03, 11.32], [-7.16, 2.07, 12.4], [-5.37, 1.03, 15.55], [-7.16, 2.07, 16.62], [-7.16, 2.07, 19.06], [-5.37, 1.03, 20.14], [-7.16, 2.07, 23.29], [-5.37, 1.03, 24.36], [-5.36, 1.03, 26.8], [-7.16, 2.06, 27.87], [-3.58, 2.07, 7.8], [-1.79, 1.04, 8.88], [-1.79, 1.03, 11.32], [-3.58, 2.07, 12.4], [-1.79, 1.03, 15.55], [-3.58, 2.07, 16.62], [-3.58, 2.07, 19.06], [-1.79, 1.03, 20.14], [-3.58, 2.07, 23.29], [-1.79, 1.04, 24.35], [-1.79, 1.05, 26.78], [-3.57, 2.09, 27.87], [-5.37, -1.03, 7.8], [-3.58, 4.13, 8.88], [-3.58, 4.13, 11.32], [-5.37, -1.03, 12.4], [-3.58, 4.13, 15.55], [-5.37, -1.03, 16.62], [-5.37, -1.03, 19.06], [-3.58, 4.13, 20.14], [-5.37, -1.03, 23.29], [-3.58, 4.14, 24.35], [-3.58, 4.15, 26.78], [-5.37, -1.03, 27.88], [-8.95, -1.03, 7.8], [-7.16, -2.06, 8.88], [-7.15, -2.07, 11.32], [-8.95, -1.03, 12.4], [-7.16, -2.07, 15.55], [-8.95, -1.03, 16.62], [-8.95, -1.03, 19.06], [-7.16, -2.07, 20.14], [-8.95, -1.03, 23.29], [-7.16, -2.07, 24.36], [-7.16, -2.06, 26.81], [-8.95, -1.03, 27.88], [-1.79, 5.17, 7.8], [-0.0, 4.13, 8.88], [-8.94, 1.03, 11.32], [-1.79, 5.16, 12.4], [0.0, 4.13, 15.55], [-1.79, 5.16, 16.62], [-1.79, 5.16, 19.06], [0.0, 4.13, 20.14], [-1.79, 5.16, 23.29], [-8.95, 1.03, 24.36], [-0.01, 4.13, 26.8], [-1.8, 5.19, 27.87], [-1.23, 3.78, 52.62], [-1.23, 0.67, 52.66], [-1.23, 0.67, 49.75], [-1.23, 3.76, 49.73], [-1.24, 3.78, 46.54], [-1.24, 0.68, 46.54], [-1.24, 0.68, 43.45], [-1.24, 3.78, 43.45], [-1.24, 3.78, 40.36], [-1.24, 0.68, 40.36], [-1.24, 0.68, 37.27], [-1.24, 3.78, 37.27], [-1.23, 3.79, 34.1], [-1.23, 0.67, 34.09], [-1.23, 0.75, 31.18], [-1.23, 3.73, 31.18], [-7.2, -2.42, 52.62], [-7.19, 0.67, 52.66], [-7.2, 0.67, 49.75], [-7.19, -2.44, 49.73], [-7.2, -2.42, 46.54], [-7.2, 0.68, 46.54], [-7.2, 0.68, 43.45], [-7.2, -2.42, 43.45], [-7.2, -2.42, 40.36], [-7.2, 0.68, 40.36], [-7.2, 0.68, 37.27], [-7.2, -2.42, 37.27], [-7.2, -2.4, 34.1], [-7.2, 0.69, 34.1], [-7.2, 0.74, 31.18], [-7.2, -2.43, 31.18], [-4.22, 0.68, 52.62], [-4.21, 3.77, 52.66], [-4.21, 3.77, 49.75], [-4.21, 0.66, 49.73], [-4.22, 0.68, 46.54], [-4.22, 3.78, 46.54], [-4.22, 3.78, 43.45], [-4.22, 0.68, 43.45], [-4.22, 0.68, 40.36], [-4.22, 3.78, 40.36], [-4.22, 3.78, 37.27], [-4.22, 0.68, 37.27], [-4.22, 0.69, 34.1], [-4.22, 3.77, 34.09], [-4.22, 3.85, 31.18], [-4.22, 0.64, 31.18]], "largest_force_eV_per_A": 0.02}, "notes_on_the_results": {"warnings": ["Spin–orbit coupling may close or invert PbSe's gap, so its edges may be out by a few tenths of an eV.", "The comparison with measurements had no search of the whole zone, and took every spin–orbit shift from r²SCAN, so it doesn't test how the edges of PbSe are found here."]}, "run_times": ["structure search with the learned potential PET-MAD and D3 (108 atoms): 143 s on 16 vCPUs (AMD EPYC).", "r²SCAN+rVV10 potentials and edges of a bulk crystal in our DFT code, 2 runs (2 to 8 atoms): 4 to 5 s each on 16 vCPUs (AMD EPYC).", "HSE06 band edges of a bulk crystal in our DFT code, 2 runs (2 to 8 atoms): 5 to 6 s each on 16 vCPUs (AMD EPYC).", "r²SCAN+rVV10 relaxation of a slab in our DFT code, 3 runs (48 to 108 atoms): 20 to 560 s each on 16 vCPUs (AMD EPYC).", "r²SCAN+rVV10 single point of a slab in our DFT code, 3 runs (48 to 108 atoms): 27 to 354 s each on 16 vCPUs (AMD EPYC, Intel Xeon).", "HSE06 band edges of GaS, at listed points and over the zone, in our DFT code (8 atoms): 11 s on 16 vCPUs (AMD EPYC).", "HSE06 band edges of PbSe, at listed points and over the zone, in our DFT code (2 atoms): 9 s on 16 vCPUs (Intel Xeon).", "HSE06 band edges of PbSe over the zone, without and with spin–orbit coupling, each started from r²SCAN, in our DFT code (2 atoms): 41 s on 16 vCPUs (Intel Xeon)."]}